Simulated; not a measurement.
{"formula": "Ca5Ga9", "space_group": "Cmcm", "property": "orbital make-up of the electronic states", "method": {"name": "r²SCAN, with Löwdin's projections of the states", "program": "our DFT code", "known_error": "In our tests on 61 crystals, our DFT code and VASP agreed within 0.05 eV on a centre and 1 point on a share nine times in ten, but another choice of orbitals often changes a share by 10 to 60% of itself, and typically moves a centre by 0.1 eV, or by 0.3 for an early metal's d and 0.7 for a metal's p."}, "notes": ["Our DFT code projects the states on free atoms' orbitals, made orthogonal by Löwdin's method, and our own script averages over energy, so counts and shares are approximate.", "A shell's centre is the mean energy of the middle 80% of its filled states, over all its element's atoms, and its marks are the means around their 10% and 90% points. Its count includes its share of the bonds, so a formally empty shell has one too.", "Energies are from the Fermi level, and states are counted down to −17 eV. A shell may have gaps between its marks, so its centre is a mean and needn't be a level. Weight in a distant band can pull a mark far out, and the centre too.", "Densities of states are of both spins, and are converged to about 5%, except beside narrow peaks and in dips. Those at the Fermi level are averaged over about 0.1 eV, so beside a steep edge they take in its tail.", "The rest of the states lies in shells that aren't named, such as most elements' outer s, or in no orbital, as between the atoms. Most metals' empty p shells aren't projected on, so their neighbours' counts and shares take in part of that weight.", "The empty d shell of Ca is projected on for the shares, and not for the counts.", "The d shell of Ca is wide enough to take in part of the neighbours' states, so its weight at the Fermi level can be too high."], "values": {"filled_shells": {"Ga 4s": {"electrons_per_atom": 1.2, "centre_eV": -6.64, "lower_mark_eV": -9.3, "upper_mark_eV": -2.7}, "Ga 4p": {"electrons_per_atom": 2.6, "centre_eV": -2.8, "lower_mark_eV": -7.2, "upper_mark_eV": -0.7}}, "states_at_the_fermi_level_per_eV_per_atom": 0.22, "mean_states_per_eV_per_atom_in_ranges_from_the_fermi_level": {"−1.5 to 0 eV": 0.4, "−0.3 to 0 eV": 0.24, "0 to 0.3 eV": 0.21, "0 to 1.5 eV": 0.43}, "shares_at_the_fermi_level_percent": {"Ga 4p": 56, "Ca 3d": 31, "Ga 4s": 8, "the rest": 5}, "states_at_the_fermi_level_per_eV_per_atom_of_its_element": {"Ca 3d": 0.19, "Ga 4s": 0.026, "Ga 4p": 0.19}}, "structure": {"cell": {"a": 4.472, "b": 10.65, "c": 25.417}, "sites": [["Ca", "4c", 0, 0.1136, 0.25], ["Ca", "8f", 0, 0.1655, 0.668], ["Ca", "8f", 0, 0.3548, 0.5425], ["Ga", "4c", 0, 0.4084, 0.25], ["Ga", "8f", 0, 0.0521, 0.5467], ["Ga", "8f", 0, 0.1275, 0.1236], ["Ga", "8f", 0, 0.3555, 0.0838], ["Ga", "8f", 0, 0.4645, 0.6621]], "relaxed_in": "r²SCAN", "starting_structure": "a guess, made by putting other elements into another crystal's structure, and relaxing or resizing it with learned potentials"}, "ground_state": {"method": "r²SCAN", "program": "our DFT code", "energy_above_hull_meV_per_atom": 8, "magnetic_order": "none"}, "notes_on_the_results": {"notes": ["Within 1.5 eV of the Fermi level the density of states, per eV and atom and averaged over about 0.1 eV, is highest (0.61) at +0.75 eV. Within 1.5 eV of the Fermi level it is lowest (0.19) at +0.10 eV."]}, "run_times": {"this_property": ["Our DFT code, r²SCAN single point with density of states, 2 runs (28 atoms, 243 k-points, 768-point k-mesh for the density of states): 3.0 to 3.5 min each on 16 vCPUs (Intel Xeon).", "Of these, the runs added for the analysis of the shells (methods run: r²SCAN) used 55 vCPU-minutes.", "Of these, the runs added for the analysis of the Fermi level (methods run: r²SCAN) used 47 vCPU-minutes.", "A calculation may also rest on runs that weren't added for it."]}}